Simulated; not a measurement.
{"material": "P4/nmm LaCuOS(001) on Fmmm Rb₂P₃(011)", "family": "junctions of semiconductors and insulators", "design": {"substrate": "Rb2P3", "film": "LaCuOS", "fit": 1}, "method": "One abrupt interface between two stoichiometric slabs in vacuum, at 0 K, with the film strained to the substrate. Indices are on the axes of each space group's standard setting. Each crystal was relaxed beforehand in r²SCAN+rVV10 in VASP. The learned potential PET-MAD ranked its faces and endings, and with D3 chose the arrangement, and but for magnetic metals and some other magnets set the film's thinning and inner displacements and each slab's far face, which DFT holds as they are. r²SCAN+rVV10 in our DFT code (PAW, 480 eV, dipole correction) relaxed up to 6 Å on each side of the interface, and the same atoms of each slab alone, for up to three pairs of endings. The values are those of the pair with the highest work of separation less the cost of its two cuts, which is the potential's less what the bare slabs gain in DFT. That pair's bare film is then compared, by its shape, with a table, made once beforehand, of the substrates that this library's calculations relaxed for the same cut of its face. Here the most like of them lies clearly above the lowest in a cell that tiles this one, of those with no more paired anions. So the film is also started from that lowest slab, strained to fit, and relaxed and run in the same way as the search's. It ends 0.12 J/m² lower, so the work of separation, the film's bare levels and the dipole are that film's. The field that carries the film's band edges to the interface in the joined cell is still fitted with the search's own film. Band edges are those of the unstrained bulk crystals in HSE06, plus any spin–orbit shift, lined up by the atoms' potentials in each slab's middle, and followed to the interface along any field there. The spin–orbit shifts of Rb₂P₃ and LaCuOS are from r²SCAN in VASP.", "check_against_measurements": {"summary": "The valence offsets were compared with published measurements on 103 pairs, whatever face was measured, and the conduction offsets on 40, many of them derived from measured gaps. They were 0.91 and 0.93 eV off (root mean square). Half of the valence offsets were within 0.38 eV, but 19 missed by over 1 eV, and the worst by 3.9 eV. Sorted afterwards, those with a face that is said to be made neutral by a partly filled plane, or with a warning of a field, did no better than predicting no change, and those with a gap of over 6 eV were about 1.2 eV off. The work and the dipole are unchecked. About a fifth of the library was added after this comparison: most of its magnets, ordered alloys and semimetals, every crystal of over 24 atoms, and those with Pr, Nd or a noble gas.", "properties": {"valence offset": {"bar": "missed, with a mean error in a change of 0.92 eV, against a bar of 0.35 and 1.76 for predicting no change", "least_change_taken_as_resolved": "0.95 eV"}, "conduction offset": {"bar": "missed, with a mean error in a change of 0.70 eV, against a bar of 0.35 and 1.42 for predicting no change", "least_change_taken_as_resolved": "0.95 eV"}}}, "warnings": ["Nothing tests how far the two crystals would react in time, or whether this interface could be grown. Other faces, endings or oxygen contents can give very different values."], "caution": "Some of these results are doubtful; see the notes after them.", "substrate": {"formula": "Rb2P3", "space_group": "Fmmm", "lattice_lengths_A": [8.96, 9.588, 14.57], "face": "(011)", "cells_in_the_ending": 1, "outer_planes_before_relaxing": "Rb, P at 0.6 Å, P₂ at 1.2 Å, Rb₂ at 1.7 Å", "on_the_relaxed_bare_face": "each element's outermost atom lies at a depth of 0.0 Å for Rb and 0.7 Å for P", "hse06_gap_eV": 1.36, "r2scan_rvv10_gap_without_spin_orbit_coupling_eV": 0.94, "spin_orbit_coupling_included": true, "bare_ionisation_energy_eV": 2.54, "bare_electron_affinity_eV": 1.18}, "film": {"formula": "LaCuOS", "space_group": "P4/nmm", "lattice_lengths_A": [3.965, 3.965, 8.464], "face": "(001)", "cells_in_the_ending": 1, "outer_planes_before_relaxing": "Cu, S at 1.3 Å, La at 3.0 Å (the cut goes through a plane of Cu₂, and leaves it partly filled, with Cu)", "on_the_relaxed_bare_face": "each element's outermost atom lies at a depth of 0.0 Å for Cu, 0.1 Å for S, 2.5 Å for La and 3.8 Å for O", "note": "The lattice lengths are the unstrained crystal's, and the bare levels the strained film's.", "hse06_gap_eV": 2.86, "r2scan_rvv10_gap_without_spin_orbit_coupling_eV": 1.91, "spin_orbit_coupling_included": true, "bare_ionisation_energy_eV": 5.68, "bare_electron_affinity_eV": 2.83}, "fit": "5 cells of LaCuOS(001) on 1 of Rb₂P₃(011), with [2-10] along [01-1], in 78.1 Å² and 180 atoms; the film is strained by +1.1% and −1.6% in the plane and +0.3% along its normal", "values": {"valence_offset_eV": -0.6, "conduction_offset_eV": 0.9, "work_of_separation_J_per_m2": 0.97, "shortest_distance_across_A": 2.21, "interface_dipole_eV": 2.55, "alignment": "straddling (type I), with the lower conduction edge in Rb₂P₃ and the higher valence edge in Rb₂P₃"}, "standard_errors": {"valence_offset_eV": 0.08, "conduction_offset_eV": 0.08, "work_of_separation_J_per_m2": 0.04, "shortest_distance_across_A": 0.01, "interface_dipole_eV": 0.14}, "definitions": {"valence_offset_eV": "The film's valence edge less the substrate's.", "conduction_offset_eV": "The film's conduction edge less the substrate's.", "work_of_separation_J_per_m2": "The energy to part the interface into two relaxed slabs, with the film still strained.", "shortest_distance_across_A": "The shortest distance between an atom of the substrate and one of the film.", "interface_dipole_eV": "How far joining raises the film's levels against the substrate's, from where a common vacuum level puts them.", "standard_errors": "Rough allowances for tied endings or joined cells, a field in a slab, charge in r²SCAN's bands or a semimetal's gap on the k-mesh. They aren't statistical, and leave out the method's own error."}, "search": ["the learned potential PET-MAD, with D3's dispersion, relaxed 32 placings of 2 pairs of endings, and has a work of separation of 1.15 J/m² for this one, against its own bare slabs", "Rb₂P₃ ends, before relaxing and in one cell of its face, in Rb, P at 0.6 Å, P₂ at 1.2 Å, Rb₂ at 1.7 Å", "LaCuOS ends, before relaxing and in one cell of its face, in Cu, S at 1.3 Å, La at 3.0 Å (the cut goes through a plane of Cu₂, and leaves it partly filled, with Cu)"], "other_endings": ["with Rb₂P₃ ending in Rb, P at 1.1 Å, P₂ at 1.7 Å, Rb₂ at 2.3 Å, the search's own cells rank 0.05 J/m² behind in the same DFT, and that pair was taken no further", "another pair of endings ties with the first, in this ranking or in the potential's alone, so its values could have come first"], "bonding": "shortest distance across 2.21 Å (Cu–P, the film's atom first); contacts within 1.17 times their covalent radii and 0.7 Å of both atoms' shortest: Cu–P 5.1 per nm² at 2.21–2.29 Å, Cu–Rb 3.8 per nm² at 3.16–3.75 Å, S–Rb 6.4 per nm² at 3.19–3.67 Å", "structure": {"cell_A": [[8.721, 0.0, 0.0], [0.0, 8.96, 0.0], [0.0, 0.0, 64.0]], "symbols": "Rb P P P Rb Rb P P P Rb Rb P P P Rb Rb P P P Rb Rb P P P Rb Rb P P P Rb Rb P P P Rb Rb P P P Rb Rb P P P Rb Rb P P P Rb Rb P P P Rb Rb P P P Rb Cu S La O O La S Cu Cu S La O O La S Cu Cu S La O O La S Cu Cu S La O O La S Cu Cu S La O O La S Cu Cu S La O O La S Cu Cu S La O O La S Cu Cu S La O O La S Cu Cu S La O O La S Cu Cu S La O O La S Cu Cu S La O O La S Cu Cu S La O O La S Cu Cu S La O O La S Cu Cu S La O O La S Cu Cu S La O O La S Cu", "substrate_atoms": 60, "positions_from_the_learned_potential_A": [[4.99, 4.49, 7.31], [2.52, 8.96, 8.07], [3.44, 1.82, 8.64], [3.43, 7.13, 8.65], [0.04, 2.09, 9.34], [0.03, 6.87, 9.34], [5.36, 7.11, 9.58], [5.37, 1.84, 9.55], [6.16, 8.95, 10.37], [3.33, 4.48, 10.97], [3.03, 0.0, 11.52], [0.03, 4.48, 11.94], [0.91, 6.34, 12.62], [0.9, 2.63, 12.63], [6.18, 6.72, 13.19], [6.18, 2.24, 13.19], [2.72, 2.63, 13.78], [2.72, 6.33, 13.78], [3.63, 4.48, 14.37], [0.67, 0.0, 14.94], [0.34, 4.48, 15.44], [6.1, 8.96, 16.0], [7.01, 1.85, 16.6], [7.01, 7.11, 16.6], [3.55, 2.24, 17.19], [3.55, 6.72, 17.19], [0.08, 7.11, 17.78], [0.08, 1.85, 17.78], [0.99, 0.0, 18.38], [6.75, 4.48, 18.94], [6.42, 0.0, 19.45], [3.47, 4.48, 20.01], [4.37, 6.33, 20.6], [4.37, 2.63, 20.6], [0.91, 6.72, 21.2], [0.91, 2.24, 21.2], [6.17, 2.63, 21.79], [6.17, 6.33, 21.79], [7.08, 4.48, 22.38], [4.12, 0.0, 22.94], [3.79, 4.48, 23.45], [0.83, 8.96, 24.01], [1.74, 1.85, 24.61], [1.74, 7.11, 24.61], [7.0, 2.24, 25.2], [7.0, 6.72, 25.2], [3.54, 7.09, 25.8], [3.53, 1.84, 25.8], [4.41, 8.95, 26.46], [1.5, 4.51, 26.89], [1.19, 8.87, 27.47], [6.81, 4.61, 28.01], [7.93, 6.36, 28.59], [7.7, 2.72, 28.4], [4.45, 6.5, 29.97], [4.35, 2.34, 29.27], [0.79, 2.53, 29.52], [0.46, 6.12, 30.38], [1.73, 4.32, 30.25], [7.59, 0.11, 30.44], [2.65, 1.34, 56.69], [3.52, 8.51, 55.92], [0.9, 0.46, 54.15], [2.64, 1.36, 52.9], [1.77, 7.63, 52.9], [3.52, 8.53, 51.63], [0.9, 0.46, 50.03], [2.64, 1.36, 48.67], [1.77, 7.63, 48.68], [3.51, 8.53, 47.32], [0.9, 0.46, 45.7], [2.64, 1.36, 44.42], [1.77, 7.63, 44.44], [3.51, 8.53, 43.16], [0.9, 0.46, 41.54], [2.64, 1.36, 40.18], [1.77, 7.63, 40.19], [3.51, 8.53, 38.83], [0.89, 0.46, 37.26], [2.63, 1.35, 35.97], [1.77, 7.62, 36.02], [3.45, 8.5, 34.71], [0.97, 0.52, 32.88], [1.42, 7.45, 31.93], [4.39, 6.72, 56.69], [5.26, 4.93, 55.92], [2.64, 5.84, 54.15], [4.39, 6.73, 52.9], [3.52, 4.04, 52.9], [5.26, 4.94, 51.63], [2.64, 5.84, 50.03], [4.39, 6.74, 48.67], [3.52, 4.05, 48.68], [5.26, 4.94, 47.32], [2.64, 5.84, 45.7], [4.39, 6.73, 44.42], [3.51, 4.04, 44.44], [5.26, 4.94, 43.16], [2.64, 5.84, 41.54], [4.39, 6.74, 40.18], [3.52, 4.05, 40.19], [5.26, 4.94, 38.83], [2.67, 5.82, 37.24], [4.4, 6.73, 35.95], [3.54, 4.04, 35.95], [5.27, 4.94, 34.64], [2.72, 5.96, 33.1], [2.99, 3.98, 32.02], [7.88, 8.51, 56.69], [0.03, 6.72, 55.92], [6.13, 7.63, 54.15], [7.88, 8.52, 52.9], [7.0, 5.84, 52.9], [0.03, 6.73, 51.63], [6.13, 7.63, 50.03], [7.88, 8.53, 48.67], [7.0, 5.84, 48.68], [0.03, 6.73, 47.32], [6.13, 7.63, 45.7], [7.87, 8.53, 44.42], [7.0, 5.84, 44.44], [0.03, 6.73, 43.16], [6.13, 7.63, 41.54], [7.88, 8.53, 40.18], [7.0, 5.84, 40.19], [0.03, 6.73, 38.83], [6.13, 7.65, 37.19], [7.88, 8.54, 35.93], [7.0, 5.85, 35.95], [0.05, 6.72, 34.73], [6.1, 7.49, 32.81], [7.6, 5.92, 31.98], [0.9, 4.93, 56.69], [1.77, 3.14, 55.92], [7.88, 4.05, 54.15], [0.9, 4.94, 52.9], [0.03, 2.25, 52.9], [1.77, 3.15, 51.63], [7.88, 4.04, 50.03], [0.9, 4.94, 48.67], [0.03, 2.25, 48.68], [1.77, 3.15, 47.32], [7.88, 4.05, 45.7], [0.9, 4.94, 44.42], [0.03, 2.25, 44.44], [1.77, 3.15, 43.16], [7.88, 4.04, 41.54], [0.9, 4.94, 40.18], [0.03, 2.25, 40.19], [1.77, 3.15, 38.83], [7.85, 4.06, 37.23], [0.9, 4.94, 36.01], [0.02, 2.25, 36.01], [1.75, 3.15, 34.74], [7.91, 3.97, 33.07], [0.61, 2.64, 31.8], [6.13, 3.14, 56.69], [7.01, 1.34, 55.92], [4.39, 2.25, 54.15], [6.13, 3.15, 52.9], [5.26, 0.46, 52.9], [7.0, 1.36, 51.63], [4.39, 2.25, 50.03], [6.13, 3.15, 48.67], [5.26, 0.46, 48.68], [7.0, 1.36, 47.32], [4.39, 2.26, 45.7], [6.13, 3.15, 44.42], [5.26, 0.46, 44.44], [7.0, 1.36, 43.16], [4.39, 2.25, 41.54], [6.13, 3.15, 40.18], [5.26, 0.46, 40.19], [7.0, 1.36, 38.83], [4.4, 2.25, 37.2], [6.13, 3.15, 35.93], [5.26, 0.47, 35.89], [7.05, 1.39, 34.67], [4.38, 2.37, 32.79], [5.08, 0.4, 32.32]], "relaxed_positions_A": [[4.99, 4.49, 7.31], [2.52, 8.96, 8.07], [3.44, 1.82, 8.64], [3.43, 7.13, 8.65], [0.04, 2.09, 9.34], [0.03, 6.87, 9.34], [5.36, 7.11, 9.58], [5.37, 1.84, 9.55], [6.16, 8.95, 10.37], [3.33, 4.48, 10.97], [3.03, 0.0, 11.52], [0.03, 4.48, 11.94], [0.91, 6.34, 12.62], [0.9, 2.63, 12.63], [6.18, 6.72, 13.19], [6.18, 2.24, 13.19], [2.72, 2.63, 13.78], [2.72, 6.33, 13.78], [3.63, 4.48, 14.37], [0.67, 0.0, 14.94], [0.34, 4.48, 15.44], [6.1, 8.96, 16.0], [7.01, 1.85, 16.6], [7.01, 7.11, 16.6], [3.55, 2.24, 17.19], [3.55, 6.72, 17.19], [0.08, 7.11, 17.78], [0.08, 1.85, 17.78], [0.99, 0.0, 18.38], [6.75, 4.48, 18.94], [6.42, 0.0, 19.45], [3.47, 4.48, 20.01], [4.37, 6.33, 20.6], [4.37, 2.63, 20.6], [0.91, 6.72, 21.2], [0.91, 2.24, 21.2], [6.17, 2.63, 21.79], [6.17, 6.33, 21.79], [7.08, 4.48, 22.38], [4.12, 0.0, 22.94], [3.79, 4.48, 23.45], [0.83, 8.96, 24.01], [1.74, 1.85, 24.61], [1.74, 7.11, 24.61], [7.0, 2.24, 25.2], [7.0, 6.72, 25.2], [3.53, 7.09, 25.83], [3.54, 1.85, 25.8], [4.44, 8.95, 26.43], [1.46, 4.52, 26.81], [1.2, 8.91, 27.45], [6.84, 4.58, 28.07], [7.85, 6.36, 28.67], [7.82, 2.73, 28.39], [4.43, 6.57, 29.92], [4.37, 2.28, 29.24], [0.8, 2.57, 29.71], [0.59, 6.14, 30.3], [1.89, 4.41, 30.01], [7.59, 0.1, 30.38], [2.64, 1.34, 56.71], [3.51, 8.51, 55.93], [0.89, 0.46, 54.17], [2.63, 1.36, 52.91], [1.76, 7.63, 52.92], [3.51, 8.52, 51.64], [0.89, 0.46, 50.05], [2.63, 1.36, 48.69], [1.76, 7.63, 48.69], [3.5, 8.52, 47.34], [0.89, 0.46, 45.72], [2.63, 1.36, 44.44], [1.76, 7.63, 44.46], [3.5, 8.53, 43.18], [0.89, 0.46, 41.56], [2.63, 1.36, 40.2], [1.76, 7.63, 40.2], [3.5, 8.52, 38.85], [0.88, 0.46, 37.26], [2.63, 1.35, 35.96], [1.75, 7.63, 36.01], [3.44, 8.49, 34.7], [0.9, 0.45, 32.93], [1.44, 7.45, 31.92], [4.38, 6.72, 56.71], [5.25, 4.93, 55.93], [2.63, 5.84, 54.17], [4.38, 6.73, 52.91], [3.51, 4.04, 52.92], [5.25, 4.94, 51.64], [2.63, 5.84, 50.05], [4.38, 6.74, 48.69], [3.51, 4.05, 48.69], [5.25, 4.94, 47.34], [2.63, 5.84, 45.72], [4.38, 6.73, 44.44], [3.5, 4.04, 44.46], [5.25, 4.94, 43.18], [2.63, 5.84, 41.56], [4.38, 6.74, 40.2], [3.51, 4.05, 40.2], [5.25, 4.94, 38.85], [2.66, 5.82, 37.24], [4.38, 6.73, 35.94], [3.53, 4.04, 35.94], [5.25, 4.95, 34.61], [2.69, 5.93, 33.09], [2.96, 3.99, 31.91], [7.87, 8.51, 56.71], [0.02, 6.72, 55.93], [6.12, 7.63, 54.17], [7.87, 8.52, 52.91], [6.99, 5.84, 52.92], [0.02, 6.73, 51.64], [6.12, 7.63, 50.05], [7.87, 8.53, 48.69], [6.99, 5.84, 48.69], [0.02, 6.73, 47.34], [6.12, 7.63, 45.72], [7.86, 8.52, 44.44], [6.99, 5.84, 44.46], [0.02, 6.73, 43.18], [6.12, 7.63, 41.56], [7.87, 8.53, 40.2], [6.99, 5.84, 40.2], [0.02, 6.73, 38.85], [6.11, 7.64, 37.2], [7.86, 8.53, 35.93], [6.98, 5.84, 35.93], [0.03, 6.72, 34.71], [6.11, 7.5, 32.74], [7.63, 5.93, 31.83], [0.89, 4.93, 56.71], [1.76, 3.14, 55.93], [7.87, 4.05, 54.17], [0.89, 4.94, 52.91], [0.02, 2.25, 52.92], [1.76, 3.15, 51.64], [7.87, 4.04, 50.05], [0.89, 4.94, 48.69], [0.02, 2.25, 48.69], [1.76, 3.15, 47.34], [7.87, 4.05, 45.72], [0.89, 4.94, 44.44], [0.02, 2.25, 44.46], [1.76, 3.15, 43.18], [7.87, 4.04, 41.56], [0.89, 4.94, 40.2], [0.02, 2.25, 40.2], [1.76, 3.15, 38.85], [7.84, 4.06, 37.23], [0.89, 4.94, 36.0], [0.01, 2.25, 35.99], [1.75, 3.16, 34.72], [7.9, 4.04, 33.03], [0.33, 2.46, 31.95], [6.12, 3.14, 56.71], [7.0, 1.34, 55.93], [4.38, 2.25, 54.17], [6.12, 3.15, 52.91], [5.25, 0.46, 52.92], [6.99, 1.36, 51.64], [4.38, 2.25, 50.05], [6.12, 3.15, 48.69], [5.25, 0.46, 48.69], [6.99, 1.36, 47.34], [4.38, 2.25, 45.72], [6.12, 3.15, 44.44], [5.25, 0.46, 44.46], [6.99, 1.36, 43.18], [4.38, 2.25, 41.56], [6.12, 3.15, 40.2], [5.25, 0.46, 40.2], [6.99, 1.36, 38.85], [4.39, 2.24, 37.2], [6.12, 3.15, 35.91], [5.25, 0.46, 35.89], [7.03, 1.38, 34.67], [4.32, 2.38, 32.75], [5.11, 0.43, 32.3]], "largest_force_eV_per_A": 0.021}, "notes_on_the_results": {"warnings": ["LaCuOS's bare levels, and so the dipole, are those of its partly filled plane, and may be far from a real surface's. So may the line-up, where the crystals hardly bond.", "Alone, the slab of LaCuOS has rearranged, moving an atom of Cu by 3.0 Å. Its bare levels are that slab's, and the work is measured against it.", "The joined cell is the search's own, and wasn't started again from the lower bare film, so it may not be the lowest. A lower one would have a higher work, and could have another line-up and dipole.", "The comparison with measurements had each search's own bare slabs and joined cell, so it doesn't test a work that is found this way."]}, "run_times": ["structure search with the learned potential PET-MAD and D3 (180 atoms): 348 s on 16 vCPUs (AMD EPYC).", "r²SCAN+rVV10 potentials and edges of a bulk crystal in our DFT code, 2 runs (8 to 10 atoms): 4 to 9 s each on 16 vCPUs (AMD EPYC, Intel Xeon).", "HSE06 band edges of a bulk crystal in our DFT code, 2 runs (8 to 10 atoms): 9 to 11 s each on 16 vCPUs (AMD EPYC).", "r²SCAN+rVV10 relaxation of a slab in our DFT code, 5 runs (60 to 180 atoms): 58 to 1,693 s each on 16 vCPUs (Intel Xeon).", "r²SCAN+rVV10 single point of a slab in our DFT code, 2 runs (180 atoms): 363 to 482 s each on 60 vCPUs (AMD EPYC, Intel Xeon).", "r²SCAN+rVV10 single point of a slab in our DFT code, 3 runs (60 to 120 atoms): 77 to 270 s each on 16 vCPUs (Intel Xeon).", "r²SCAN+rVV10 relaxation of the film that starts from the table's slab in our DFT code (120 atoms): 147 s on 16 vCPUs (Intel Xeon).", "r²SCAN+rVV10 single point of the film that starts from the table's slab in our DFT code (120 atoms): 541 s on 16 vCPUs (Intel Xeon).", "HSE06 band edges of Rb₂P₃, at listed points and over the zone, in our DFT code (10 atoms): 16 s on 16 vCPUs (Intel Xeon).", "HSE06 band edges of LaCuOS, at listed points and over the zone, in our DFT code (8 atoms): 12 s on 16 vCPUs (Intel Xeon)."]}